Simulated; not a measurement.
{"series": "The slip by 1/2[1 -1 0] on (1 1 0) in diamond-cubic crystals", "what_changes": "the crystal", "about": "These values are gathered from the members' own records, and the series may have further members that aren't given here. A pair of members is compared in the methods that have both. The methods disagree on it if two put it in opposite orders, each by more than any stated margin, and it's otherwise too close to tell if one is within that margin. Signs are counted likewise. A percentage is null where the mean size is within the margin. Agreement between methods doesn't show that they're right.", "quantities": [{"quantity": "the highest energy on the straight path, in mJ/m²", "methods_and_checks": ["r²SCAN relaxed a member in the DFT code, with plane waves and PAW, and any other functional is a single point on that structure, scaled to its own volume but for HSE06 and TASK. The energy of slip hasn't been checked against measurements."], "members": [{"member": "C", "note": "On the straight path the crystal came apart at 0.44 and 0.50 of the vector, so the energy there is that of two constrained faces, and no barrier to slip.", "r2SCAN": 12239.0, "HSE06": 13266.0, "PBEsol": 13345.0, "LDA": 14139.0}, {"member": "Si", "r2SCAN": 2122.0, "HSE06": 2200.0, "PBEsol": 1601.0, "LDA": 1647.0}, {"member": "Ge", "r2SCAN": 1720.0, "HSE06": 1811.0, "PBEsol": 1294.0, "LDA": 1351.0}], "agreement": {"margin": 5.0, "all methods": {"on_each_member's_sign": {"agree": 3, "disagree": 0}, "on_each_pair's_order": {"agree": 3, "disagree": 0}}, "HSE06 against r2SCAN": {"on_each_member's_sign": {"agree": 3, "disagree": 0}, "on_each_pair's_order": {"agree": 3, "disagree": 0}, "mean_difference": 399.0, "mean_absolute_difference_as_percent_of_the_mean_size": 7.4, "mean_absolute_difference_in_changes_between_members_as_percent_of_their_mean_size": 9.0}, "PBEsol against r2SCAN": {"on_each_member's_sign": {"agree": 3, "disagree": 0}, "on_each_pair's_order": {"agree": 3, "disagree": 0}, "mean_difference": 53.0, "mean_absolute_difference_as_percent_of_the_mean_size": 12.8, "mean_absolute_difference_in_changes_between_members_as_percent_of_their_mean_size": 15.5}, "LDA against r2SCAN": {"on_each_member's_sign": {"agree": 3, "disagree": 0}, "on_each_pair's_order": {"agree": 3, "disagree": 0}, "mean_difference": 352.0, "mean_absolute_difference_as_percent_of_the_mean_size": 17.1, "mean_absolute_difference_in_changes_between_members_as_percent_of_their_mean_size": 22.6}}}]}